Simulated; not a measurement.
{"formula": "Sc3Ni2Ga3", "space_group": "P-62m", "property": "Bader charges", "method": {"name": "r²SCAN, with Bader's analysis of the density", "program": "our DFT code", "known_error": "In our tests on over 100 crystals, our DFT code's and VASP's mean charges of an element differed by 0.01 e in the median, and by about 0.3 e at most, in perchlorates, where our DFT code's match a calculation with all the electrons."}, "notes": ["A Bader charge is not an oxidation state: in a salt it's usually smaller, and in an alloy it also counts how the atoms share the space.", "Our own script averages the atoms' charges, and gives any maximum of the density on a bond between two like atoms of a non-metal or metalloid to those atoms.", "Electrons between the atoms, as in an electride, count as an atom's unless the density has a maximum there."], "structure": {"cell": {"a": 6.791, "c": 3.32}, "sites": [["Sc", "3f", 0.413, 0, 0], ["Ni", "2d", "1/3", "2/3", 0.5], ["Ga", "3g", 0.7603, 0, 0.5]], "relaxed_in": "r²SCAN", "starting_structure": "a guess, made by putting other elements into a known structure and scaling its cell"}, "values": {"mean_charges_e": {"Sc": 1.51, "Ni": -1.23, "Ga": -0.68}, "mean_basin_volumes_Å3": {"Sc": 10.9, "Ni": 18.1, "Ga": 21.2}}, "ground_state": {"method": "r²SCAN", "program": "our DFT code", "energy_above_hull_meV_per_atom": 77, "magnetic_order": "none"}, "run_times": {"this_property": ["Our DFT code, r²SCAN single point with Bader charges (8 atoms, 960 k-points): 38 s on 4 vCPUs (AMD EPYC)."]}}